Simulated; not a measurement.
{"reaction": "W(CH3)6 + SiH2 → W(SiH2CH3)(CH3)5", "what": "Insertion in the gas: SiH2 inserts into the W–CH3 bond.", "about": "One reaction of two uncharged molecules in the gas. The first is a precursor for atomic layer or chemical vapour deposition, a fragment of one or the product of its earlier exchanges, and the other a co-reactant, etchant, by-product or radical that it may meet. Such reactions run where doses overlap, and are only analogues of those on a surface. The reaction was listed by rule, so the same pair may react faster in another way, and its molecules may never have been made. Each is taken as a monomer, though some, such as BH3 and many of Al's, dimerise. Formulas show which atoms are joined, and no multiple bonds.", "method": {"program": "PySCF 2.15.1, in Gaussian basis sets with density fitting. Elements beyond Kr have scalar-relativistic core potentials, and lighter ones no relativity.", "search": "The learned potential OrbMol-v2 searched each molecule's shapes, conformers and spins. It sought the path from random guesses with the bonds half made, and by drawing the free molecules together, and followed each saddle down on both sides. Isomers of one complex are taken to interconvert freely.", "structures": "The lowest few forms of each molecule and the lowest path's saddles were relaxed in ωB97X-D3(BJ), in def2-TZVP with def2-SVP on C and H. So were that path's intermediates, and the reactants' complex and the deepest one where the potential binds them by over 34 kJ/mol, in one whole spin. That functional also gave the harmonic vibrations (by finite differences), the dipoles, the Mayer bond orders and the Hirshfeld charges, whose free atoms are spherical, spin-restricted Hartree–Fock ones.", "energies": "Single points on those structures in def2-TZVPD, with no counterpoise correction. ωB97M-V is the main method, and each molecule has the spin that is lowest in it. Open shells are unrestricted, and so is a singlet saddle, pair's complex or molecule with a partly filled d shell, where ωB97X-D3(BJ) finds that lower. Those states were tested for stability only in that functional, from which the others start. The d⁰ molecules of Cr, Ru and Os were tested too, unless a doubt says otherwise, but are taken as open shells only where all four functionals prefer that by 8 kJ/mol or more, since exact exchange favours it. Other singlet molecules are restricted and untested. r²SCAN has no exact exchange, and usually puts barriers too low. Spin–orbit coupling is left out, but for the levels of free O, OH and halogen atoms, which are from separate first-order PBE0 runs in our DFT code.", "thermal_terms": "Ideal gases at 1 bar, of rigid rotors with unscaled harmonic vibrations, each in one conformer. The entropy of modes under about 100 cm⁻¹ is damped by Grimme's formula. All the methods share these terms.", "rates": "Transition-state theory from the free reactants over each saddle, with Eckart's tunnelling. That is in series with their meeting, as hard spheres 5 Å across, and with the products' parting, by detailed balance with such a meeting (or for a single product, with its falling apart at kT/h). They're forward rates, in the limit of high pressure, with any complex in a steady state. An error of 10 kJ/mol changes one eightfold at 300 °C. The shared entropies' error can be tenfold too, and isn't in the spread."}, "known_errors": ["Against measurements on small molecules, ωB97M-V missed three of our five marks. Its reaction enthalpies are off by 7 kJ/mol on average (8%) in 27 cases with no transition metal, which passed, and by 20 (24%) in 14 with one, which missed. Its 16 rates of abstraction are off threefold on average, which passed. Its 12 other rates are off twentyfold, and their changes between like cases by 106%, which missed. The worst are its only two of transition metals: Ti(NMe2)4 with NH3 is ten million times too slow, for no known reason, and Fe(CO)4 with H2, which changes spin, 20,000 times too fast. Its 20 activation energies are off by 7 kJ/mol (42%), which missed. In that order CCSD(T), which lacks that Ti case, is off by 6%, 16%, elevenfold, eightfold and 21%. Four more cases have no calculated rate. Nearly all the rates are of silanes and germanes, and none is of Mo, W, Ru, Rh or Ir, nor of an exchange between centres, a silylation, an addition to an oxo or a transfer of O.", "In 47 random cases with a rate, most of them small, a separate search from other random starts gave one over ten times higher in 1 (2%), by 300,000 times, and over ten times lower in 2.", "DFT refines only the potential's lowest saddle for a stage, unless that fails. "], "molecules": {"W(CH3)6": {"spin": "singlet", "reacting_bonds": ["W–C 2.13 Å, order 1.09"], "charges_e": ["W +0.64"], "dipole_D": 1.19, "symmetry_number": 3}, "SiH2": {"spin": "singlet", "dipole_D": 0.27, "symmetry_number": 2}, "W(SiH2CH3)(CH3)5": {"spin": "singlet", "reacting_bonds": ["W–Si 2.52 Å, order 0.95", "Si–C 1.89 Å, order 1.09"], "charges_e": ["W +0.52", "Si +0.20"], "dipole_D": 2.17, "symmetry_number": 1}}, "the_parted_bond_in_the_product": "W–C 3.58 Å, order 0.04", "reaction_enthalpy_at_298_K_kJ_mol": {"ωB97M-V": -275.4, "PW6B95-D3(BJ)": -288.9, "PBE0-D3(BJ)": -300.8, "r²SCAN-D4": -296.1, "range": "25.4 kJ/mol, 9% of their mean size", "signs": "agree"}, "of_which_zero_point_kJ_mol": 17.8, "reaction_entropy_at_298_K_J_mol_K": -155.9, "ωB97M-V_reaction_free_energy_at_1_bar_kJ_mol": {"100 °C": -217.0, "200 °C": -201.0, "300 °C": -185.2, "400 °C": -169.4}, "paths": [{"whole_spin": "singlet", "tries": 64, "path": "The lowest found. A lower one may exist.", "stages": [{"no_barrier": "On the potential the free reactants can fall together into the product with no barrier. ωB97X-D3(BJ) single points at 24 places on that approach, from +9 to -331 kJ/mol over those molecules in their lowest spins, show none over 4 kJ/mol, though one between two of them wouldn't show, and that functional and basis tend to bind more than ωB97M-V does."}], "lowest_complexes_found": [{"what": "the reactants' complex", "enthalpy_over_the_free_reactants_at_298_K_kJ_mol": {"ωB97M-V": -29.5, "PW6B95-D3(BJ)": -41.1, "PBE0-D3(BJ)": -48.2, "r²SCAN-D4": -49.9, "range": "20.4 kJ/mol, 48% of their mean size", "signs": "agree"}, "entropy_at_298_K_J_mol_K": -133.0, "parting": ["W–C 2.20 Å, order 0.93"], "forming": ["W–Si 4.58 Å, order 0.05", "Si–C 2.51 Å, order 0.29"], "other_bonds_between_the_two": ["H–Si 1.97 Å, order 0.17"], "charge_on_the_first_reactants_atoms_e": 0.19}]}], "rates": {"no_saddle": "The methods enter only by the reaction's free energy, so their agreement says nothing of the rate's error.", "°C": [100, 200, 300, 400], "log10_rate_constant_cm3_per_molecule_and_s": {"hard spheres": [-9.4, -9.3, -9.3, -9.2]}, "ωB97M-V_log10_chance_per_collision": [0.0, 0.0, 0.0, 0.0], "ωB97M-V_limited_at_300_°C_by": "the reactants' meeting, so this is only a ceiling, and the need to line up can make the real rate far lower"}, "doubts": ["A single product has to lose its energy in collisions, so at a reactor's low pressure the rate can be far lower, or the product may fall apart in another way."], "run_times": ["search over shapes, conformers and spins, with the learned potential OrbMol-v2, 2 runs (25 to 28 atoms): 59 to 83 s each on 16 vCPUs (AMD EPYC, Intel Xeon).", "ωB97X-D3(BJ) relaxations and vibrations, and single points in four functionals, in PySCF, 2 runs (25 to 28 atoms): 1,721 to 2,764 s each on 8 vCPUs (AMD EPYC).", "search over shapes, conformers and spins, with the learned potential OrbMol-v2 (3 atoms): 13 s on 4 vCPUs (Intel Xeon).", "ωB97X-D3(BJ) relaxations and vibrations, and single points in four functionals, in PySCF (3 atoms): 13 s on 4 vCPUs (AMD EPYC).", "search for a reaction's path, with the learned potential OrbMol-v2 (28 atoms): 1,080 s on 16 vCPUs (AMD EPYC).", "ωB97X-D3(BJ) single points along a path, in PySCF (28 atoms): 494 s on 8 vCPUs (AMD EPYC).", "ωB97X-D3(BJ) relaxation of a complex, its vibrations, and single points in four functionals, in PySCF (28 atoms): 2,272 s on 8 vCPUs (AMD EPYC)."]}